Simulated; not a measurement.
{"material": "Pm-3m YbHg(110) on C2/c Y₂MoO₆(100)", "family": "metals on semiconductors and insulators", "design": {"substrate": "Y2MoO6", "film": "YbHg", "fit": 1}, "method": "One abrupt interface between two stoichiometric slabs in vacuum, at 0 K, with the film strained to the substrate. Indices are on the axes of each space group's standard setting. Each crystal was relaxed beforehand in r²SCAN+rVV10 in VASP. The learned potential PET-MAD ranked its faces and endings, and with D3 chose the arrangement, and but for magnetic metals and some other magnets set the film's thinning and inner displacements and each slab's far face, which DFT holds as they are. r²SCAN+rVV10 in our DFT code (PAW, 480 eV, dipole correction) relaxed up to 6 Å on each side of the interface, and the same atoms of each slab alone, for up to three pairs of endings. The values are those of the pair with the highest work of separation less the cost of its two cuts, which is the potential's less what the bare slabs gain in DFT. Band edges are those of the unstrained bulk crystals in HSE06, plus any spin–orbit shift from r²SCAN in VASP, lined up by the atoms' potentials in each slab's middle, and followed to the interface along any field there.", "check_against_measurements": {"summary": "The barriers were compared with published measurements on 249 pairs, whatever face was measured and with a pair's two barriers related by its measured gap, and were 0.45 eV off for electrons and 0.53 for holes (root mean square), with the largest misses on wide gaps. Their differences between two substrates under one metal beat predicting none, though for electrons only narrowly without the gaps of over 5 eV, but those between two metals on one substrate didn't: they were 0.44 eV off against 0.38, though 70% of those measured at 0.2 eV or more had the right sign. The works were compared with those of 62 pairs, mostly from liquid drops on ceramics or glass and then raised by 28% (the median by which the solid metals' calculated surface energies exceed their liquids' measured surface tensions), and were 0.76 J/m² too high on average, most of all on nitrides, SiC and diamond, and their differences were worse than predicting none (1.04 against 0.54 J/m²). The dipole is unchecked. Where two metals' barriers were calculated to differ by 0.65 eV or more, the measured difference was typically a third of that, so a ranking of metals is the calculation's, and may not hold in real contacts. The 25 electron barriers that were calculated at 0.6 eV or less, with 1.5 eV or more for holes, were 0.5 eV too low on average. About a fifth of the library was added after this comparison: most of its magnets, ordered alloys and semimetals, every crystal of over 24 atoms, and those with Pr, Nd or a noble gas. Eleven electron barriers with those metals, seven of them Cr's, were then 0.77 eV off, or 0.43 without Cr on BN, which was 2.2 eV too low. Three more were stopped unfinished.", "properties": {"electron barrier": {"bar": "missed, with an error in a change of substrate of 0.63 eV, against a bar of 0.40 and 1.31 for predicting no change", "least_change_taken_as_resolved": "0.65 eV"}, "hole barrier": {"bar": "missed, with an error in a change of substrate of 0.80 eV, against a bar of 0.40 and 1.71 for predicting no change", "least_change_taken_as_resolved": "0.8 eV"}}, "failed": {"a barrier's change between two metals on one substrate": "an error of 0.44 eV, against a bar of 0.40 and 0.38 for predicting no change", "work of separation": "an error in a change of 1.04 J/m², against a bar of 0.45 and 0.54 for predicting no change"}}, "warnings": ["Only those faces of Y₂MoO₆ that have small cells were tried, so it may have one of lower energy.", "Nothing tests how far the two crystals would react in time, or whether this interface could be grown. Other faces, endings or oxygen contents can give very different values."], "caution": "Some of these results are doubtful; see the notes after them.", "substrate": {"formula": "Y2MoO6", "space_group": "C2/c", "lattice_lengths_A": [16.307, 10.98, 5.335], "face": "(100)", "cells_in_the_ending": 1, "outer_planes_before_relaxing": "O₄, Y₂Mo₂ at 1.1 Å, O₄ at 2.1 Å, O₄ at 2.5 Å", "on_the_relaxed_bare_face": "each element's outermost atom lies at a depth of 0.0 Å for O, 1.1 Å for Mo and 1.3 Å for Y", "hse06_gap_eV": 3.33, "r2scan_rvv10_gap_without_spin_orbit_coupling_eV": 2.3, "spin_orbit_coupling_included": true, "bare_ionisation_energy_eV": 6.96, "bare_electron_affinity_eV": 3.63}, "film": {"formula": "YbHg", "space_group": "Pm-3m", "lattice_lengths_A": [3.637, 3.637, 3.637], "face": "(110)", "cells_in_the_ending": 1, "outer_planes_before_relaxing": "YbHg, YbHg at 2.6 Å", "on_the_relaxed_bare_face": "each element's outermost atom lies at a depth of 0.0 Å for Yb and 0.1 Å for Hg", "note": "The lattice lengths are the unstrained crystal's, and the bare levels the strained film's.", "bare_work_function_eV": 3.36}, "fit": "3 cells of YbHg(110) on 1 of Y₂MoO₆(100), with [1-10] along [001], in 58.6 Å² and 138 atoms; the film is strained by +3.7% and +0.6% in the plane and −1.1% along its normal", "values": {"electron_barrier_eV": 0.39, "hole_barrier_eV": 2.94, "work_of_separation_J_per_m2": 1.57, "shortest_distance_across_A": 2.19, "interface_dipole_eV": -0.65}, "standard_errors": {"electron_barrier_eV": 0.2, "hole_barrier_eV": 0.2, "interface_dipole_eV": 0.2}, "definitions": {"electron_barrier_eV": "The substrate's conduction edge less the Fermi level.", "hole_barrier_eV": "The Fermi level less the substrate's valence edge.", "work_of_separation_J_per_m2": "The energy to part the interface into two relaxed slabs, with the film still strained.", "shortest_distance_across_A": "The shortest distance between an atom of the substrate and one of the film.", "interface_dipole_eV": "How far joining raises the film's levels against the substrate's, from where a common vacuum level puts them.", "standard_errors": "Rough allowances for tied endings, a field in a slab, charge in r²SCAN's bands or a semimetal's gap on the k-mesh. They aren't statistical, and leave out the method's own error."}, "search": ["the learned potential PET-MAD, with D3's dispersion, relaxed 32 placings, and has a work of separation of 1.49 J/m² for this one", "Y₂MoO₆ ends, before relaxing and in one cell of its face, in O₄, Y₂Mo₂ at 1.1 Å, O₄ at 2.1 Å, O₄ at 2.5 Å", "YbHg ends, before relaxing and in one cell of its face, in YbHg, YbHg at 2.6 Å", "the potential has no spin, and was given Ca in place of Yb"], "other_endings": [], "bonding": "shortest distance across 2.19 Å (Yb–O, the film's atom first); contacts within 1.17 times their covalent radii and 0.7 Å of both atoms' shortest: Yb–O 8.5 per nm² at 2.19–2.31 Å, Hg–Y 1.7 per nm² at 3.31 Å, Yb–Y 1.7 per nm² at 3.69 Å", "structure": {"cell_A": [[5.335, 0.0, 0.0], [0.0, 10.98, 0.0], [0.0, 0.0, 50.4]], "symbols": "O O O O Y Y Mo Mo O O O O O O O O Y Y Y Y O O O O O O O O Mo Mo Y Y O O O O O O O O Y Y Mo Mo O O O O O O O O Y Y Y Y O O O O O O O O Mo Mo Y Y O O O O O O O O Y Y Mo Mo O O O O O O O O Y Y Y Y O O O O O O O O Mo Mo Y Y O O O O Yb Hg Yb Hg Yb Hg Yb Hg Yb Hg Yb Hg Yb Hg Yb Hg Yb Hg Yb Hg Yb Hg Yb Hg Yb Hg Yb Hg Yb Hg", "substrate_atoms": 108, "positions_from_the_learned_potential_A": [[0.94, 5.98, 7.41], [3.6, 5.01, 7.4], [2.69, 8.1, 7.5], [0.02, 2.88, 7.5], [4.08, 9.48, 8.69], [1.41, 1.5, 8.69], [1.72, 6.98, 8.52], [4.39, 4.0, 8.52], [0.35, 7.93, 9.31], [3.02, 3.05, 9.31], [0.26, 10.81, 9.52], [2.93, 0.17, 9.52], [2.49, 5.89, 9.78], [5.16, 5.09, 9.78], [3.06, 8.44, 10.14], [0.4, 2.54, 10.14], [4.23, 1.21, 11.09], [1.56, 9.77, 11.09], [4.27, 6.88, 11.05], [1.6, 4.1, 11.05], [2.84, 2.59, 12.19], [0.17, 8.39, 12.19], [3.38, 5.15, 12.32], [0.71, 5.83, 12.32], [0.27, 0.19, 12.47], [2.94, 10.79, 12.47], [0.08, 3.07, 12.72], [2.74, 7.91, 12.72], [4.01, 3.94, 13.47], [1.34, 7.04, 13.47], [1.73, 1.27, 13.7], [4.4, 9.71, 13.7], [2.78, 3.24, 14.63], [0.12, 7.74, 14.63], [4.83, 4.93, 14.73], [2.16, 6.05, 14.73], [3.52, 0.56, 15.18], [0.85, 10.42, 15.18], [0.23, 2.25, 15.28], [2.89, 8.73, 15.28], [1.28, 4.22, 16.21], [3.95, 6.76, 16.21], [4.33, 1.55, 16.44], [1.67, 9.43, 16.44], [2.94, 2.42, 17.19], [0.27, 8.56, 17.19], [2.73, 5.29, 17.41], [0.07, 5.69, 17.41], [4.98, 0.34, 17.59], [2.31, 10.64, 17.59], [0.18, 2.9, 17.7], [2.85, 8.08, 17.7], [1.45, 6.67, 18.83], [4.12, 4.31, 18.83], [1.45, 1.48, 18.83], [4.12, 9.5, 18.83], [0.05, 8.08, 19.96], [2.72, 2.9, 19.96], [0.59, 10.64, 20.06], [3.26, 0.34, 20.06], [2.83, 5.69, 20.25], [0.16, 5.29, 20.25], [2.63, 8.56, 20.46], [5.3, 2.42, 20.46], [1.23, 9.43, 21.22], [3.9, 1.55, 21.22], [4.28, 6.76, 21.44], [1.61, 4.22, 21.44], [0.0, 8.73, 22.38], [2.67, 2.25, 22.38], [2.04, 10.42, 22.47], [4.71, 0.56, 22.47], [0.74, 6.05, 22.92], [3.4, 4.93, 22.92], [2.78, 7.74, 23.02], [0.11, 3.24, 23.02], [3.83, 9.71, 23.96], [1.17, 1.27, 23.96], [1.55, 7.04, 24.18], [4.22, 3.94, 24.18], [0.18, 7.92, 24.97], [2.84, 3.07, 24.95], [5.28, 10.78, 25.19], [2.61, 0.19, 25.2], [2.19, 5.84, 25.37], [4.86, 5.15, 25.37], [2.77, 8.38, 25.5], [0.09, 2.6, 25.48], [4.0, 1.2, 26.53], [1.34, 9.77, 26.52], [4.01, 6.9, 26.59], [1.3, 4.09, 26.57], [2.61, 2.63, 27.63], [5.33, 8.31, 27.7], [3.07, 5.18, 27.98], [0.42, 5.8, 27.96], [5.31, 0.1, 28.03], [2.65, 10.83, 28.07], [5.18, 2.97, 28.3], [2.67, 7.92, 28.36], [3.74, 3.88, 29.02], [1.16, 7.11, 28.99], [1.43, 1.4, 28.93], [4.14, 9.59, 29.05], [2.5, 3.06, 30.17], [0.34, 8.29, 30.2], [4.63, 4.64, 30.37], [1.73, 6.16, 30.46], [1.33, 0.4, 43.0], [4.0, 2.23, 42.91], [4.0, 0.41, 40.3], [1.34, 2.24, 40.37], [1.34, 0.41, 37.67], [4.0, 2.24, 37.67], [3.99, 0.41, 35.13], [1.37, 2.4, 34.88], [1.32, 0.38, 32.54], [4.06, 2.1, 32.53], [1.33, 4.06, 43.0], [4.0, 5.89, 42.91], [4.0, 4.07, 40.3], [1.34, 5.9, 40.37], [1.34, 4.07, 37.67], [4.0, 5.9, 37.67], [4.02, 4.05, 35.04], [1.34, 5.81, 34.82], [1.21, 4.24, 31.59], [3.94, 5.94, 32.67], [1.33, 7.72, 43.0], [4.0, 9.55, 42.91], [4.0, 7.73, 40.3], [1.34, 9.56, 40.37], [1.34, 7.73, 37.67], [4.0, 9.56, 37.67], [3.99, 7.75, 35.06], [1.31, 9.49, 34.97], [1.3, 7.73, 32.12], [3.91, 9.69, 32.48]], "relaxed_positions_A": [[0.94, 5.98, 7.41], [3.6, 5.01, 7.4], [2.69, 8.1, 7.5], [0.02, 2.88, 7.5], [4.08, 9.48, 8.69], [1.41, 1.5, 8.69], [1.72, 6.98, 8.52], [4.39, 4.0, 8.52], [0.35, 7.93, 9.31], [3.02, 3.05, 9.31], [0.26, 10.81, 9.52], [2.93, 0.17, 9.52], [2.49, 5.89, 9.78], [5.16, 5.09, 9.78], [3.06, 8.44, 10.14], [0.4, 2.54, 10.14], [4.23, 1.21, 11.09], [1.56, 9.77, 11.09], [4.27, 6.88, 11.05], [1.6, 4.1, 11.05], [2.84, 2.59, 12.19], [0.17, 8.39, 12.19], [3.38, 5.15, 12.32], [0.71, 5.83, 12.32], [0.27, 0.19, 12.47], [2.94, 10.79, 12.47], [0.08, 3.07, 12.72], [2.74, 7.91, 12.72], [4.01, 3.94, 13.47], [1.34, 7.04, 13.47], [1.73, 1.27, 13.7], [4.4, 9.71, 13.7], [2.78, 3.24, 14.63], [0.12, 7.74, 14.63], [4.83, 4.93, 14.73], [2.16, 6.05, 14.73], [3.52, 0.56, 15.18], [0.85, 10.42, 15.18], [0.23, 2.25, 15.28], [2.89, 8.73, 15.28], [1.28, 4.22, 16.21], [3.95, 6.76, 16.21], [4.33, 1.55, 16.44], [1.67, 9.43, 16.44], [2.94, 2.42, 17.19], [0.27, 8.56, 17.19], [2.73, 5.29, 17.41], [0.07, 5.69, 17.41], [4.98, 0.34, 17.59], [2.31, 10.64, 17.59], [0.18, 2.9, 17.7], [2.85, 8.08, 17.7], [1.45, 6.67, 18.83], [4.12, 4.31, 18.83], [1.45, 1.48, 18.83], [4.12, 9.5, 18.83], [0.05, 8.08, 19.96], [2.72, 2.9, 19.96], [0.59, 10.64, 20.06], [3.26, 0.34, 20.06], [2.83, 5.69, 20.25], [0.16, 5.29, 20.25], [2.63, 8.56, 20.46], [5.3, 2.42, 20.46], [1.23, 9.43, 21.22], [3.9, 1.55, 21.22], [4.28, 6.76, 21.44], [1.61, 4.22, 21.44], [0.0, 8.73, 22.38], [2.67, 2.25, 22.38], [2.04, 10.42, 22.47], [4.71, 0.56, 22.47], [0.74, 6.05, 22.92], [3.4, 4.93, 22.92], [2.78, 7.74, 23.02], [0.11, 3.24, 23.02], [3.83, 9.71, 23.96], [1.17, 1.27, 23.96], [1.55, 7.04, 24.18], [4.22, 3.94, 24.18], [0.18, 7.93, 24.96], [2.84, 3.07, 24.95], [5.28, 10.79, 25.17], [2.61, 0.19, 25.17], [2.2, 5.84, 25.37], [4.87, 5.14, 25.36], [2.78, 8.39, 25.49], [0.1, 2.59, 25.46], [4.01, 1.22, 26.53], [1.34, 9.78, 26.51], [4.02, 6.89, 26.58], [1.29, 4.09, 26.58], [2.59, 2.61, 27.63], [5.33, 8.32, 27.69], [3.09, 5.16, 27.93], [0.43, 5.84, 27.92], [5.33, 0.1, 28.0], [2.66, 10.83, 28.04], [5.16, 2.93, 28.21], [2.68, 7.9, 28.33], [3.73, 3.84, 28.98], [1.16, 7.15, 28.97], [1.41, 1.4, 28.96], [4.13, 9.61, 29.05], [2.41, 3.17, 30.15], [0.4, 8.39, 30.16], [4.69, 4.55, 30.31], [1.65, 6.17, 30.47], [1.29, 0.42, 42.78], [3.95, 2.25, 42.69], [3.95, 0.42, 40.08], [1.29, 2.25, 40.15], [1.29, 0.42, 37.44], [3.96, 2.25, 37.44], [3.96, 0.43, 34.93], [1.32, 2.39, 34.82], [1.28, 0.4, 32.51], [4.08, 2.06, 32.29], [1.29, 4.08, 42.78], [3.95, 5.91, 42.69], [3.95, 4.08, 40.08], [1.29, 5.91, 40.15], [1.29, 4.08, 37.44], [3.96, 5.91, 37.44], [3.96, 4.04, 34.82], [1.29, 5.83, 34.73], [1.15, 4.27, 31.59], [3.89, 6.04, 32.53], [1.29, 7.74, 42.78], [3.95, 9.57, 42.69], [3.95, 7.74, 40.08], [1.29, 9.57, 40.15], [1.29, 7.74, 37.44], [3.96, 9.57, 37.44], [3.95, 7.77, 34.9], [1.28, 9.48, 34.86], [1.22, 7.76, 32.1], [3.81, 9.65, 32.35]], "largest_force_eV_per_A": 0.051}, "notes_on_the_results": {"known_limit": "Against measurements of liquid metals on crystals with a gap, this method's works of separation did worse than predicting no change. They are those of ideal, clean faces, and can be many times the measured ones, above all on diamond, SiC and nitrides. ", "warnings": ["The Fermi level has reached r²SCAN's own conduction band, whose carriers hold it back, so the barriers are less sure. The edges are read just behind the relaxed atoms."]}, "run_times": ["structure search with the learned potential PET-MAD and D3 (138 atoms): 320 s on 16 vCPUs (AMD EPYC).", "r²SCAN+rVV10 potentials and edges of a bulk crystal in our DFT code (36 atoms): 29 s on 16 vCPUs (Intel Xeon).", "HSE06 band edges of a bulk crystal in our DFT code (36 atoms): 14 s on 60 vCPUs (AMD EPYC).", "r²SCAN+rVV10 relaxation of a slab in our DFT code, 3 runs (30 to 138 atoms): 283 to 5,064 s each on 16 vCPUs (Intel Xeon).", "r²SCAN+rVV10 single point of a slab in our DFT code (138 atoms): 1,217 s on 60 vCPUs (AMD EPYC).", "r²SCAN+rVV10 relaxation of a slab in our DFT code (108 atoms): 121 s on 16 vCPUs (AMD EPYC).", "r²SCAN+rVV10 single point of a slab in our DFT code (108 atoms): 140 s on 16 vCPUs (AMD EPYC).", "r²SCAN+rVV10 single point of a slab in our DFT code (30 atoms): 214 s on 16 vCPUs (Intel Xeon)."]}